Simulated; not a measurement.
{"series": "Paramagnetic Mn as an interstitial, at the charge 0, with S = 3/2", "what_changes": "the host or the site, and with them perhaps the atom that holds the spin", "about": "These values are gathered from the members' own records, and the series may have further members that aren't given here. A pair of members is compared in the methods that have both. The methods disagree on it if two put it in opposite orders, each by more than any stated margin, and it's otherwise too close to tell if one is within that margin. Signs are counted likewise. A percentage is null where the mean size is within the margin. Agreement between methods doesn't show that they're right.", "quantities": [{"quantity": "the isotropic hyperfine coupling of ⁵⁵Mn, in MHz", "methods_and_checks": ["These are calculated by DFT in VASP, in HSE06, a dielectric-dependent PBE0, r²SCAN and PBEsol, all at HSE06's static structure, with no spin–orbit coupling. Even in the hybrids, a small isotropic part can be off by tens of per cent or more for that reason, as each record's tests on radicals show. Each cell has one k-point. For the same spin density a coupling goes as 1/S. Against measured couplings, HSE06's median error in size was 7% for nuclei other than transition-metal guests' own, which passed our check, and 39% for those, which missed it: d³ and d⁵ ions were too small, and the d⁷ and d⁸ ions of Co, Ni and Cu too large."], "members": [{"member": "Mn_i(0) in SiGe, ordered as zinc blende (the real alloy is random)", "note": "another state is close", "HSE06": -145.0, "DD-PBE0": -113.0, "PBEsol": -99.4}, {"member": "Mn_i(0) in silicon", "HSE06": -144.0, "DD-PBE0": -113.0, "PBEsol": -97.0}]}, {"quantity": "the net spin in the space that is nearer to the guest than to any other atom, in electrons", "methods_and_checks": ["These are calculated by DFT in VASP, in HSE06, a dielectric-dependent PBE0, r²SCAN and PBEsol, all at HSE06's static structure, with no spin–orbit coupling. Even in the hybrids, a small isotropic part can be off by tens of per cent or more for that reason, as each record's tests on radicals show. Each cell has one k-point. For the same spin density a coupling goes as 1/S. Against measured couplings, HSE06's median error in size was 7% for nuclei other than transition-metal guests' own, which passed our check, and 39% for those, which missed it: d³ and d⁵ ions were too small, and the d⁷ and d⁸ ions of Co, Ni and Cu too large."], "members": [{"member": "Mn_i(0) in SiGe, ordered as zinc blende (the real alloy is random)", "note": "another state is close", "HSE06": 3.605, "DD-PBE0": 3.156, "r²SCAN": 3.279, "PBEsol": 2.893}, {"member": "Mn_i(0) in silicon", "HSE06": 3.579, "DD-PBE0": 3.096, "r²SCAN": 3.189, "PBEsol": 2.728}], "agreement": {"margin": 0.02, "all methods": {"on_each_member's_sign": {"agree": 2, "disagree": 0}, "on_each_pair's_order": {"agree": 1, "disagree": 0}}, "DD-PBE0 against HSE06": {"on_each_member's_sign": {"agree": 2, "disagree": 0}, "on_each_pair's_order": {"agree": 1, "disagree": 0}, "mean_difference": -0.466, "mean_absolute_difference_as_percent_of_the_mean_size": 13.0, "mean_absolute_difference_in_changes_between_members_as_percent_of_their_mean_size": 130.8}, "r²SCAN against HSE06": {"on_each_member's_sign": {"agree": 2, "disagree": 0}, "on_each_pair's_order": {"agree": 1, "disagree": 0}, "mean_difference": -0.358, "mean_absolute_difference_as_percent_of_the_mean_size": 10.0, "mean_absolute_difference_in_changes_between_members_as_percent_of_their_mean_size": 246.2}, "PBEsol against HSE06": {"on_each_member's_sign": {"agree": 2, "disagree": 0}, "on_each_pair's_order": {"agree": 1, "disagree": 0}, "mean_difference": -0.782, "mean_absolute_difference_as_percent_of_the_mean_size": 21.8, "mean_absolute_difference_in_changes_between_members_as_percent_of_their_mean_size": 534.6}}}]}